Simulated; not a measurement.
{"material": "P6₃/mmc Zr₂N₂S(0001) on P6₃mc ZnO(10-10)", "family": "junctions of semiconductors and insulators", "design": {"substrate": "ZnO", "film": "Zr2N2S", "fit": 1}, "method": "One abrupt interface between two stoichiometric slabs in vacuum, at 0 K, with the film strained to the substrate. Indices are on the axes of each space group's standard setting. Each crystal was relaxed beforehand in r²SCAN+rVV10 in VASP. The learned potential PET-MAD ranked its faces and endings, and with D3 chose the arrangement, and but for magnetic metals and some other magnets set the film's thinning and inner displacements and each slab's far face, which DFT holds as they are. r²SCAN+rVV10 in our DFT code (PAW, 480 eV, dipole correction) relaxed up to 6 Å on each side of the interface, and the same atoms of each slab alone, for up to three pairs of endings. The values are those of the pair with the highest work of separation less the cost of its two cuts, which is the potential's less what the bare slabs gain in DFT. Band edges are those of the unstrained bulk crystals in HSE06, plus any spin–orbit shift from r²SCAN in VASP, lined up by the atoms' potentials in each slab's middle, and followed to the interface along any field there.", "check_against_measurements": {"summary": "The valence offsets were compared with published measurements on 103 pairs, whatever face was measured, and the conduction offsets on 40, many of them derived from measured gaps. They were 0.91 and 0.93 eV off (root mean square). Half of the valence offsets were within 0.38 eV, but 19 missed by over 1 eV, and the worst by 3.9 eV. Sorted afterwards, those with a face that is said to be made neutral by a partly filled plane, or with a warning of a field, did no better than predicting no change, and those with a gap of over 6 eV were about 1.2 eV off. The work and the dipole are unchecked. About a fifth of the library was added after this comparison: most of its magnets, ordered alloys and semimetals, every crystal of over 24 atoms, and those with Pr, Nd or a noble gas.", "properties": {"valence offset": {"bar": "missed, with a mean error in a change of 0.92 eV, against a bar of 0.35 and 1.76 for predicting no change", "least_change_taken_as_resolved": "0.95 eV"}, "conduction offset": {"bar": "missed, with a mean error in a change of 0.70 eV, against a bar of 0.35 and 1.42 for predicting no change", "least_change_taken_as_resolved": "0.95 eV"}}}, "warnings": ["Nothing tests how far the two crystals would react in time, or whether this interface could be grown. Other faces, endings or oxygen contents can give very different values."], "substrate": {"formula": "ZnO", "space_group": "P6_3mc", "lattice_lengths_A": [3.232, 3.232, 5.202], "face": "(10-10)", "cells_in_the_ending": 1, "outer_planes_before_relaxing": "ZnO, ZnO at 0.9 Å, ZnO at 2.8 Å", "on_the_relaxed_bare_face": "each element's outermost atom lies at a depth of 0.0 Å for O and 0.3 Å for Zn", "hse06_gap_eV": 2.52, "r2scan_rvv10_gap_without_spin_orbit_coupling_eV": 1.19, "spin_orbit_coupling_included": true, "bare_ionisation_energy_eV": 7.07, "bare_electron_affinity_eV": 4.55}, "film": {"formula": "Zr2N2S", "space_group": "P6_3/mmc", "lattice_lengths_A": [3.612, 3.612, 12.842], "face": "(0001)", "cells_in_the_ending": 1, "outer_planes_before_relaxing": "N, Zr at 0.4 Å, S at 2.3 Å", "on_the_relaxed_bare_face": "each element's outermost atom lies at a depth of 0.0 Å for N, 0.5 Å for Zr and 2.4 Å for S", "note": "The lattice lengths are the unstrained crystal's, and the bare levels the strained film's.", "hse06_gap_eV": 1.43, "r2scan_rvv10_gap_without_spin_orbit_coupling_eV": 0.88, "spin_orbit_coupling_included": true, "bare_ionisation_energy_eV": 5.73, "bare_electron_affinity_eV": 4.3}, "fit": "3 cells of Zr₂N₂S(0001) on 2 of ZnO(10-10), with [01-10] along [1-21-3], in 33.6 Å² and 124 atoms; the film is strained by +3.3% and −4.0% in the plane and +0.4% along its normal", "values": {"valence_offset_eV": 1.57, "conduction_offset_eV": 0.48, "work_of_separation_J_per_m2": 1.56, "shortest_distance_across_A": 2.07, "interface_dipole_eV": 0.23, "alignment": "staggered (type II), with the lower conduction edge in ZnO and the higher valence edge in Zr₂N₂S"}, "standard_errors": {}, "definitions": {"valence_offset_eV": "The film's valence edge less the substrate's.", "conduction_offset_eV": "The film's conduction edge less the substrate's.", "work_of_separation_J_per_m2": "The energy to part the interface into two relaxed slabs, with the film still strained.", "shortest_distance_across_A": "The shortest distance between an atom of the substrate and one of the film.", "interface_dipole_eV": "How far joining raises the film's levels against the substrate's, from where a common vacuum level puts them."}, "search": ["the learned potential PET-MAD, with D3's dispersion, relaxed 32 placings, and has a work of separation of 1.60 J/m² for this one", "ZnO ends, before relaxing and in one cell of its face, in ZnO, ZnO at 0.9 Å, ZnO at 2.8 Å", "Zr₂N₂S ends, before relaxing and in one cell of its face, in N, Zr at 0.4 Å, S at 2.3 Å"], "other_endings": [], "bonding": "shortest distance across 2.07 Å (N–Zn, the film's atom first); contacts within 1.17 times their covalent radii and 0.7 Å of both atoms' shortest: N–Zn 5.9 per nm² at 2.07–2.11 Å, Zr–O 5.9 per nm² at 2.23–2.24 Å", "structure": {"cell_A": [[3.232, 5.202, 0.0], [-3.232, 5.202, 0.0], [0.0, 0.0, 60.48]], "symbols": "Zn O Zn O Zn O Zn O Zn O Zn O Zn O Zn O Zn O Zn O Zn O Zn O Zn O Zn O Zn O Zn O Zn O Zn O Zn O Zn O Zn O Zn O Zn O Zn O Zn O Zn O Zn O Zn O Zn O Zn O Zn O Zn O N Zr S Zr N N Zr S Zr N N Zr S Zr N N Zr S Zr N N Zr S Zr N N Zr S Zr N N Zr S Zr N N Zr S Zr N N Zr S Zr N N Zr S Zr N N Zr S Zr N N Zr S Zr N", "substrate_atoms": 64, "positions_from_the_learned_potential_A": [[-1.62, 5.03, 7.35], [1.61, 3.22, 7.02], [-0.0, 7.81, 7.83], [-0.01, 5.85, 7.95], [-0.0, 5.19, 9.85], [-0.0, 8.44, 9.78], [1.62, 2.62, 10.7], [-1.62, 5.85, 10.73], [-1.62, 5.2, 12.59], [1.62, 3.23, 12.59], [-0.0, 7.8, 13.52], [-0.0, 5.83, 13.52], [-0.0, 5.2, 15.38], [-0.0, 8.43, 15.38], [1.62, 2.6, 16.32], [-1.62, 5.83, 16.32], [-1.62, 5.2, 18.18], [1.62, 3.23, 18.18], [-0.0, 7.8, 19.12], [-0.0, 5.83, 19.12], [-0.0, 5.2, 20.98], [-0.0, 8.43, 20.98], [1.62, 2.6, 21.92], [-1.62, 5.83, 21.92], [-1.58, 5.22, 23.8], [1.59, 3.25, 23.75], [-0.02, 2.62, 24.66], [0.02, 0.64, 24.72], [0.27, 5.24, 26.67], [-0.32, 8.43, 26.51], [-1.83, 7.46, 27.41], [-1.53, 5.42, 27.46], [1.61, 5.03, 7.35], [-1.62, 3.22, 7.02], [-0.0, 2.61, 7.83], [-0.01, 0.64, 7.95], [-0.0, 10.4, 9.85], [-0.0, 3.23, 9.78], [-1.62, 2.62, 10.7], [1.61, 5.85, 10.73], [1.62, 5.2, 12.59], [-1.62, 3.23, 12.59], [-0.0, 2.6, 13.52], [-0.0, 0.63, 13.52], [-0.0, 0.0, 15.38], [-0.0, 3.23, 15.38], [-1.62, 2.6, 16.32], [1.62, 5.83, 16.32], [1.62, 5.2, 18.18], [-1.62, 3.23, 18.18], [-0.0, 2.6, 19.12], [-0.0, 0.63, 19.12], [-0.0, 0.0, 20.98], [-0.0, 3.23, 20.98], [-1.62, 2.6, 21.92], [1.62, 5.83, 21.92], [1.63, 5.22, 23.77], [-1.65, 3.24, 23.78], [-0.05, 7.79, 24.66], [0.04, 5.83, 24.76], [3.12, 5.21, 26.57], [0.02, 3.28, 26.51], [-1.77, 3.05, 27.29], [1.76, 6.26, 27.49], [-1.27, 5.07, 53.46], [0.86, 5.07, 52.92], [-0.18, 6.8, 51.04], [0.85, 5.07, 49.13], [-1.25, 5.07, 48.7], [0.81, 5.07, 46.95], [-1.29, 5.07, 46.51], [-0.27, 6.8, 44.6], [-1.29, 5.07, 42.7], [0.81, 5.07, 42.25], [-1.25, 5.07, 40.51], [0.85, 5.07, 40.06], [-0.18, 6.8, 38.15], [0.85, 5.07, 36.25], [-1.25, 5.07, 35.8], [0.81, 5.07, 34.07], [-1.29, 5.07, 33.62], [-0.29, 6.77, 31.72], [-1.38, 5.08, 29.66], [0.7, 4.93, 29.44], [1.97, 6.81, 53.46], [0.86, 1.61, 52.92], [-0.18, 3.34, 51.04], [0.85, 1.61, 49.13], [1.98, 6.8, 48.7], [0.81, 1.6, 46.95], [1.94, 6.8, 46.51], [-0.27, 3.34, 44.6], [1.94, 6.8, 42.7], [0.81, 1.6, 42.25], [1.98, 6.8, 40.51], [0.85, 1.6, 40.06], [-0.18, 3.34, 38.15], [0.85, 1.6, 36.25], [1.98, 6.8, 35.8], [0.8, 1.6, 34.08], [1.93, 6.81, 33.62], [-0.33, 3.32, 31.75], [1.84, 6.71, 29.67], [0.78, 1.77, 29.32], [1.97, 3.34, 53.46], [0.86, 8.54, 52.92], [3.05, 5.07, 51.04], [0.85, 8.54, 49.13], [1.98, 3.34, 48.7], [0.81, 8.54, 46.95], [1.94, 3.34, 46.51], [2.97, 5.07, 44.6], [1.94, 3.33, 42.7], [0.81, 8.54, 42.25], [1.98, 3.34, 40.51], [0.85, 8.54, 40.06], [3.06, 5.07, 38.15], [0.85, 8.54, 36.25], [1.98, 3.34, 35.8], [0.79, 8.54, 34.07], [1.92, 3.33, 33.64], [2.98, 5.12, 31.7], [1.84, 3.36, 30.09], [0.76, 8.49, 29.26]], "relaxed_positions_A": [[-1.62, 5.03, 7.35], [1.61, 3.22, 7.02], [-0.0, 7.81, 7.83], [-0.01, 5.85, 7.95], [-0.0, 5.19, 9.85], [-0.0, 8.44, 9.78], [1.62, 2.62, 10.7], [-1.62, 5.85, 10.73], [-1.62, 5.2, 12.59], [1.62, 3.23, 12.59], [0.0, 7.8, 13.52], [0.0, 5.83, 13.52], [0.0, 5.2, 15.38], [0.0, 8.43, 15.38], [1.62, 2.6, 16.32], [-1.62, 5.83, 16.32], [-1.62, 5.2, 18.18], [1.62, 3.23, 18.18], [0.0, 7.8, 19.12], [0.0, 5.83, 19.12], [0.0, 5.2, 20.98], [0.0, 8.43, 20.98], [1.62, 2.6, 21.92], [-1.62, 5.83, 21.92], [-1.58, 5.22, 23.8], [1.59, 3.25, 23.74], [-0.02, 2.62, 24.67], [0.02, 0.64, 24.72], [0.27, 5.25, 26.67], [-0.32, 8.44, 26.51], [-1.81, 7.46, 27.41], [-1.53, 5.42, 27.46], [1.61, 5.03, 7.35], [-1.62, 3.22, 7.02], [-0.0, 2.61, 7.83], [-0.01, 0.64, 7.95], [-0.0, 10.4, 9.85], [-0.0, 3.23, 9.78], [-1.62, 2.62, 10.7], [1.61, 5.85, 10.73], [1.62, 5.2, 12.59], [-1.62, 3.23, 12.59], [0.0, 2.6, 13.52], [0.0, 0.63, 13.52], [0.0, 0.0, 15.38], [0.0, 3.23, 15.38], [-1.62, 2.6, 16.32], [1.62, 5.83, 16.32], [1.62, 5.2, 18.18], [-1.62, 3.23, 18.18], [0.0, 2.6, 19.12], [0.0, 0.63, 19.12], [0.0, 0.0, 20.98], [0.0, 3.23, 20.98], [-1.62, 2.6, 21.92], [1.62, 5.83, 21.92], [1.63, 5.22, 23.78], [-1.65, 3.24, 23.78], [-0.05, 7.8, 24.67], [0.04, 5.84, 24.76], [3.13, 5.22, 26.58], [0.03, 3.29, 26.51], [-1.76, 3.06, 27.28], [1.77, 6.28, 27.49], [-1.28, 5.07, 53.47], [0.85, 5.07, 52.93], [-0.19, 6.8, 51.06], [0.84, 5.07, 49.15], [-1.27, 5.07, 48.72], [0.8, 5.07, 46.97], [-1.3, 5.07, 46.52], [-0.28, 6.8, 44.62], [-1.3, 5.07, 42.72], [0.8, 5.07, 42.27], [-1.27, 5.07, 40.53], [0.84, 5.07, 40.08], [-0.19, 6.8, 38.17], [0.84, 5.07, 36.27], [-1.27, 5.07, 35.82], [0.8, 5.07, 34.08], [-1.31, 5.07, 33.63], [-0.28, 6.77, 31.73], [-1.37, 5.08, 29.67], [0.71, 4.94, 29.43], [1.95, 6.81, 53.47], [0.85, 1.6, 52.93], [-0.19, 3.33, 51.06], [0.84, 1.6, 49.15], [1.97, 6.8, 48.72], [0.8, 1.6, 46.97], [1.93, 6.8, 46.52], [-0.28, 3.33, 44.62], [1.93, 6.8, 42.72], [0.8, 1.6, 42.27], [1.97, 6.8, 40.53], [0.84, 1.6, 40.08], [-0.19, 3.33, 38.17], [0.84, 1.6, 36.27], [1.97, 6.8, 35.82], [0.8, 1.6, 34.08], [1.92, 6.81, 33.63], [-0.34, 3.32, 31.76], [1.84, 6.71, 29.67], [0.79, 1.77, 29.32], [1.95, 3.34, 53.47], [0.85, 8.54, 52.93], [3.04, 5.07, 51.06], [0.84, 8.54, 49.15], [1.97, 3.34, 48.72], [0.8, 8.54, 46.97], [1.93, 3.33, 46.52], [2.95, 5.07, 44.62], [1.93, 3.33, 42.72], [0.8, 8.54, 42.27], [1.97, 3.33, 40.53], [0.84, 8.54, 40.08], [3.04, 5.07, 38.17], [0.84, 8.54, 36.27], [1.97, 3.34, 35.82], [0.78, 8.54, 34.08], [1.91, 3.33, 33.64], [2.98, 5.13, 31.69], [1.84, 3.36, 30.07], [0.77, 8.48, 29.26]], "largest_force_eV_per_A": 0.077}, "run_times": ["structure search with the learned potential PET-MAD and D3 (124 atoms): 230 s on 16 vCPUs (AMD EPYC).", "r²SCAN+rVV10 potentials and edges of a bulk crystal in our DFT code, 2 runs (4 to 10 atoms): 4 to 8 s each on 16 vCPUs (AMD EPYC).", "HSE06 band edges of a bulk crystal in our DFT code, 2 runs (4 to 10 atoms): 9 to 13 s each on 16 vCPUs (AMD EPYC, Intel Xeon).", "r²SCAN+rVV10 relaxation of a slab in our DFT code, 3 runs (60 to 124 atoms): 28 to 429 s each on 16 vCPUs (AMD EPYC).", "r²SCAN+rVV10 single point of a slab in our DFT code, 3 runs (60 to 124 atoms): 36 to 150 s each on 16 vCPUs (AMD EPYC)."]}